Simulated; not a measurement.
{"material": "F-43m YNiSb(110) on P4₂/nmc ZrO₂(100)", "family": "junctions of semiconductors and insulators", "design": {"substrate": "ZrO2 P4_2/nmc", "film": "YNiSb", "fit": 1}, "method": "One abrupt interface between two stoichiometric slabs in vacuum, at 0 K, with the film strained to the substrate. Indices are on the axes of each space group's standard setting. Each crystal was relaxed beforehand in r²SCAN+rVV10 in VASP. The learned potential PET-MAD ranked its faces and endings, and with D3 chose the arrangement, and but for magnetic metals and some other magnets set the film's thinning and inner displacements and each slab's far face, which DFT holds as they are. r²SCAN+rVV10 in our DFT code (PAW, 480 eV, dipole correction) relaxed up to 6 Å on each side of the interface, and the same atoms of each slab alone, for up to three pairs of endings. The values are those of the pair with the highest work of separation less the cost of its two cuts, which is the potential's less what the bare slabs gain in DFT. Band edges are those of the unstrained bulk crystals in HSE06, plus any spin–orbit shift from r²SCAN in VASP, lined up by the atoms' potentials in each slab's middle, and followed to the interface along any field there.", "check_against_measurements": {"summary": "The valence offsets were compared with published measurements on 103 pairs, whatever face was measured, and the conduction offsets on 40, many of them derived from measured gaps. They were 0.91 and 0.93 eV off (root mean square). Half of the valence offsets were within 0.38 eV, but 19 missed by over 1 eV, and the worst by 3.9 eV. Sorted afterwards, those with a face that is said to be made neutral by a partly filled plane, or with a warning of a field, did no better than predicting no change, and those with a gap of over 6 eV were about 1.2 eV off. The work and the dipole are unchecked. About a fifth of the library was added after this comparison: most of its magnets, ordered alloys and semimetals, every crystal of over 24 atoms, and those with Pr, Nd or a noble gas.", "properties": {"valence offset": {"bar": "missed, with a mean error in a change of 0.92 eV, against a bar of 0.35 and 1.76 for predicting no change", "least_change_taken_as_resolved": "0.95 eV"}, "conduction offset": {"bar": "missed, with a mean error in a change of 0.70 eV, against a bar of 0.35 and 1.42 for predicting no change", "least_change_taken_as_resolved": "0.95 eV"}}}, "known_limit": "Our DFT code often warns that a k-mesh, which is shifted off Γ, lacks the crystal's symmetry. For 107 bulk crystals with that warning, the HSE06 gaps were within 0.1 eV of VASP's. Its effect on the slabs is untested.", "warnings": ["Nothing tests how far the two crystals would react in time, or whether this interface could be grown. Other faces, endings or oxygen contents can give very different values."], "substrate": {"formula": "ZrO2", "space_group": "P4_2/nmc", "lattice_lengths_A": [3.596, 3.596, 5.201], "face": "(100)", "cells_in_the_ending": 1, "outer_planes_before_relaxing": "ZrO₂, ZrO₂ at 1.8 Å", "on_the_relaxed_bare_face": "each element's outermost atom lies at a depth of 0.0 Å for O and 0.3 Å for Zr", "hse06_gap_eV": 5.69, "r2scan_rvv10_gap_without_spin_orbit_coupling_eV": 4.58, "spin_orbit_coupling_included": true, "bare_ionisation_energy_eV": 7.11, "bare_electron_affinity_eV": 1.42}, "film": {"formula": "YNiSb", "space_group": "F-43m", "lattice_lengths_A": [6.312, 6.312, 6.312], "face": "(110)", "cells_in_the_ending": 1, "outer_planes_before_relaxing": "YNiSb, YNiSb at 2.2 Å", "on_the_relaxed_bare_face": "each element's outermost atom lies at a depth of 0.0 Å for Sb, 0.1 Å for Y and 0.3 Å for Ni", "note": "The lattice lengths are the unstrained crystal's, and the bare levels the strained film's.", "hse06_gap_eV": 0.4, "r2scan_rvv10_gap_without_spin_orbit_coupling_eV": 0.4, "spin_orbit_coupling_included": true, "bare_ionisation_energy_eV": 3.8, "bare_electron_affinity_eV": 3.4}, "fit": "2 cells of YNiSb(110) on 3 of ZrO₂(100), with [001] along [011], in 56.1 Å² and 159 atoms; the film is strained by +0.9% and −1.3% in the plane and +0.3% along its normal", "values": {"valence_offset_eV": 4.05, "conduction_offset_eV": -1.25, "work_of_separation_J_per_m2": 1.46, "shortest_distance_across_A": 1.94, "interface_dipole_eV": 0.74, "alignment": "straddling (type I), with the lower conduction edge in YNiSb and the higher valence edge in YNiSb"}, "standard_errors": {}, "definitions": {"valence_offset_eV": "The film's valence edge less the substrate's.", "conduction_offset_eV": "The film's conduction edge less the substrate's.", "work_of_separation_J_per_m2": "The energy to part the interface into two relaxed slabs, with the film still strained.", "shortest_distance_across_A": "The shortest distance between an atom of the substrate and one of the film.", "interface_dipole_eV": "How far joining raises the film's levels against the substrate's, from where a common vacuum level puts them."}, "search": ["the learned potential PET-MAD, with D3's dispersion, relaxed 32 placings, and has a work of separation of 1.49 J/m² for this one", "ZrO₂ ends, before relaxing and in one cell of its face, in ZrO₂, ZrO₂ at 1.8 Å", "YNiSb ends, before relaxing and in one cell of its face, in YNiSb, YNiSb at 2.2 Å"], "other_endings": [], "bonding": "shortest distance across 1.94 Å (Ni–O, the film's atom first); contacts within 1.17 times their covalent radii and 0.7 Å of both atoms' shortest: Ni–O 1.8 per nm² at 1.94 Å, Y–O 5.3 per nm² at 2.21–2.53 Å, Ni–Zr 1.8 per nm² at 2.83 Å, Sb–Zr 3.6 per nm² at 2.94–3.23 Å", "structure": {"cell_A": [[3.596, 5.201, 0.0], [-7.192, 5.201, 0.0], [0.0, 0.0, 53.76]], "symbols": "Zr O O Zr O O Zr O O Zr O O Zr O O Zr O O Zr O O Zr O O Zr O O Zr O O Zr O O Zr O O Zr O O Zr O O Zr O O Zr O O Zr O O Zr O O Zr O O Zr O O Zr O O Zr O O Zr O O Zr O O Zr O O Zr O O Zr O O Zr O O Zr O O Zr O O Zr O O Zr O O Zr O O Y Ni Sb Y Ni Sb Y Ni Sb Y Ni Sb Y Ni Sb Y Ni Sb Y Ni Sb Y Ni Sb Y Ni Sb Y Ni Sb Y Ni Sb Y Ni Sb Y Ni Sb Y Ni Sb Y Ni Sb Y Ni Sb Y Ni Sb Y Ni Sb Y Ni Sb Y Ni Sb", "substrate_atoms": 99, "positions_from_the_learned_potential_A": [[-3.6, 7.31, 6.84], [-1.8, 6.18, 6.5], [-1.8, 8.63, 6.56], [-1.8, 4.76, 8.11], [-3.59, 5.95, 8.36], [-3.6, 8.59, 8.39], [-3.59, 7.75, 10.33], [-1.8, 6.8, 10.32], [-5.4, 4.19, 10.17], [-1.8, 5.2, 12.01], [-3.6, 6.24, 12.01], [-3.6, 8.84, 12.01], [-3.6, 7.8, 13.81], [-1.8, 6.76, 13.81], [-5.39, 4.16, 13.81], [-1.8, 5.2, 15.61], [-3.6, 6.24, 15.61], [-3.6, 8.84, 15.61], [-3.6, 7.8, 17.41], [-1.8, 6.76, 17.41], [-5.39, 4.16, 17.41], [-1.8, 5.2, 19.2], [-3.6, 6.24, 19.2], [-3.6, 8.84, 19.2], [-3.65, 7.84, 20.98], [-1.85, 6.77, 21.03], [-5.51, 4.15, 21.07], [-1.78, 5.02, 22.84], [-3.55, 6.15, 22.96], [-3.91, 8.72, 22.96], [-3.27, 7.6, 24.56], [-1.66, 6.35, 24.67], [-1.69, 8.97, 24.36], [-0.0, 2.11, 6.84], [-5.39, 6.18, 6.5], [1.8, 3.43, 6.56], [-5.39, 4.76, 8.11], [0.0, 0.75, 8.36], [-0.0, 3.39, 8.39], [0.0, 2.55, 10.33], [-5.39, 6.8, 10.32], [1.8, 4.19, 10.17], [-5.39, 5.2, 12.01], [0.0, 1.04, 12.01], [0.0, 3.64, 12.01], [0.0, 2.6, 13.81], [-5.39, 6.76, 13.81], [1.8, 4.16, 13.81], [-5.39, 5.2, 15.61], [0.0, 1.04, 15.61], [0.0, 3.64, 15.61], [0.0, 2.6, 17.41], [-5.39, 6.76, 17.41], [1.8, 4.16, 17.41], [-5.39, 5.2, 19.2], [0.0, 1.04, 19.2], [0.0, 3.64, 19.2], [0.01, 2.57, 20.9], [-5.37, 6.72, 21.04], [1.8, 4.18, 21.01], [-5.33, 5.12, 22.83], [0.08, 0.9, 22.93], [0.01, 3.54, 22.76], [-0.05, 2.42, 24.44], [-5.28, 6.89, 24.88], [0.93, 4.19, 24.98], [-0.0, 7.31, 6.84], [1.8, 6.18, 6.5], [-1.8, 3.43, 6.56], [1.8, 4.76, 8.11], [0.0, 5.95, 8.36], [-3.6, 3.39, 8.39], [0.0, 7.75, 10.33], [-1.8, 1.6, 10.32], [-1.8, 4.19, 10.17], [1.8, 5.2, 12.01], [0.0, 6.24, 12.01], [-3.6, 3.64, 12.01], [-3.6, 2.6, 13.81], [-1.8, 1.56, 13.81], [-1.8, 4.16, 13.81], [1.8, 5.2, 15.61], [0.0, 6.24, 15.61], [-3.6, 3.64, 15.61], [-3.6, 2.6, 17.41], [-1.8, 1.56, 17.41], [-1.8, 4.16, 17.41], [1.8, 5.2, 19.2], [0.0, 6.24, 19.2], [-3.6, 3.64, 19.2], [0.01, 7.69, 20.91], [-1.77, 1.58, 20.96], [-1.68, 4.18, 20.97], [1.73, 4.98, 23.11], [-0.01, 6.16, 22.72], [-3.46, 3.6, 22.64], [0.05, 7.62, 24.32], [-1.79, 1.35, 24.47], [-1.88, 3.82, 24.62], [-1.78, 8.63, 47.2], [-6.21, 6.12, 47.0], [-3.57, 6.01, 47.26], [-5.35, 7.38, 44.94], [-2.63, 7.38, 44.95], [-3.55, 9.96, 44.97], [-1.75, 8.67, 42.71], [-6.24, 6.06, 42.72], [-3.54, 6.07, 42.71], [-5.35, 7.37, 40.48], [-2.64, 7.36, 40.48], [-3.54, 9.97, 40.48], [-1.75, 8.67, 38.24], [-6.24, 6.06, 38.24], [-3.54, 6.07, 38.24], [-5.35, 7.37, 36.0], [-2.64, 7.36, 36.0], [-3.54, 9.97, 36.0], [-1.75, 8.67, 33.76], [-6.24, 6.06, 33.76], [-3.54, 6.07, 33.76], [-5.36, 7.38, 31.51], [-2.64, 7.35, 31.56], [-3.56, 9.98, 31.56], [-1.77, 8.7, 29.37], [-6.26, 6.05, 29.36], [-3.51, 6.01, 29.3], [-5.34, 7.21, 27.09], [-2.69, 7.44, 27.28], [-3.63, 9.9, 27.05], [1.82, 6.03, 47.2], [-2.61, 3.52, 47.0], [0.03, 3.41, 47.26], [-1.75, 4.77, 44.94], [0.97, 4.78, 44.95], [0.05, 7.36, 44.97], [1.84, 6.07, 42.71], [-2.64, 3.46, 42.72], [0.05, 3.47, 42.71], [-1.75, 4.77, 40.48], [0.96, 4.76, 40.48], [0.05, 7.37, 40.48], [1.84, 6.07, 38.24], [-2.64, 3.46, 38.24], [0.05, 3.47, 38.24], [-1.75, 4.77, 36.0], [0.96, 4.76, 36.0], [0.05, 7.37, 36.0], [1.84, 6.07, 33.76], [-2.64, 3.46, 33.76], [0.05, 3.47, 33.76], [-1.73, 4.77, 31.53], [0.95, 4.76, 31.53], [0.08, 7.38, 31.53], [1.82, 6.0, 29.25], [-2.6, 3.52, 29.27], [-0.02, 3.45, 29.2], [-1.8, 4.85, 26.57], [0.86, 4.55, 26.91], [0.0, 7.35, 27.26]], "relaxed_positions_A": [[-3.6, 7.31, 6.84], [-1.8, 6.18, 6.5], [-1.8, 8.63, 6.56], [-1.8, 4.76, 8.11], [-3.59, 5.95, 8.36], [-3.6, 8.59, 8.39], [-3.59, 7.75, 10.33], [-1.8, 6.8, 10.32], [-5.4, 4.19, 10.17], [-1.8, 5.2, 12.01], [-3.6, 6.24, 12.01], [-3.6, 8.84, 12.01], [-3.6, 7.8, 13.81], [-1.8, 6.76, 13.81], [-5.39, 4.16, 13.81], [-1.8, 5.2, 15.61], [-3.6, 6.24, 15.61], [-3.6, 8.84, 15.61], [-3.6, 7.8, 17.41], [-1.8, 6.76, 17.41], [-5.39, 4.16, 17.41], [-1.8, 5.2, 19.2], [-3.6, 6.24, 19.2], [-3.6, 8.84, 19.2], [-3.63, 7.85, 21.01], [-1.83, 6.8, 20.96], [-5.5, 4.18, 21.08], [-1.79, 5.04, 22.87], [-3.54, 6.23, 22.9], [-3.86, 8.79, 22.94], [-3.3, 7.67, 24.55], [-1.7, 6.42, 24.73], [-1.68, 9.01, 24.39], [-0.0, 2.11, 6.84], [-5.39, 6.18, 6.5], [1.8, 3.43, 6.56], [-5.39, 4.76, 8.11], [0.0, 0.75, 8.36], [-0.0, 3.39, 8.39], [0.0, 2.55, 10.33], [-5.39, 6.8, 10.32], [1.8, 4.19, 10.17], [-5.39, 5.2, 12.01], [0.0, 1.04, 12.01], [0.0, 3.64, 12.01], [0.0, 2.6, 13.81], [-5.39, 6.76, 13.81], [1.8, 4.16, 13.81], [-5.39, 5.2, 15.61], [0.0, 1.04, 15.61], [0.0, 3.64, 15.61], [0.0, 2.6, 17.41], [-5.39, 6.76, 17.41], [1.8, 4.16, 17.41], [-5.39, 5.2, 19.2], [0.0, 1.04, 19.2], [0.0, 3.64, 19.2], [0.02, 2.58, 20.93], [-5.37, 6.76, 21.0], [1.8, 4.19, 21.0], [-5.32, 5.17, 22.87], [0.1, 0.97, 22.88], [-0.02, 3.6, 22.74], [-0.01, 2.49, 24.43], [-5.27, 6.83, 24.83], [1.07, 4.22, 24.85], [-0.0, 7.31, 6.84], [1.8, 6.18, 6.5], [-1.8, 3.43, 6.56], [1.8, 4.76, 8.11], [0.0, 5.95, 8.36], [-3.6, 3.39, 8.39], [0.0, 7.75, 10.33], [-1.8, 1.6, 10.32], [-1.8, 4.19, 10.17], [1.8, 5.2, 12.01], [0.0, 6.24, 12.01], [-3.6, 3.64, 12.01], [-3.6, 2.6, 13.81], [-1.8, 1.56, 13.81], [-1.8, 4.16, 13.81], [1.8, 5.2, 15.61], [0.0, 6.24, 15.61], [-3.6, 3.64, 15.61], [-3.6, 2.6, 17.41], [-1.8, 1.56, 17.41], [-1.8, 4.16, 17.41], [1.8, 5.2, 19.2], [0.0, 6.24, 19.2], [-3.6, 3.64, 19.2], [0.01, 7.73, 20.93], [-1.77, 1.58, 20.98], [-1.72, 4.19, 20.97], [1.75, 5.07, 23.05], [-0.05, 6.22, 22.74], [-3.47, 3.64, 22.67], [0.05, 7.65, 24.35], [-1.78, 1.42, 24.43], [-1.88, 3.88, 24.64], [-1.76, 8.51, 47.19], [-6.19, 6.0, 46.99], [-3.55, 5.89, 47.25], [-5.33, 7.25, 44.93], [-2.61, 7.26, 44.94], [-3.53, 9.84, 44.96], [-1.73, 8.55, 42.7], [-6.22, 5.94, 42.71], [-3.52, 5.95, 42.7], [-5.33, 7.25, 40.47], [-2.62, 7.24, 40.47], [-3.52, 9.85, 40.47], [-1.73, 8.55, 38.23], [-6.22, 5.94, 38.23], [-3.52, 5.95, 38.23], [-5.33, 7.25, 35.99], [-2.62, 7.24, 35.99], [-3.52, 9.85, 35.99], [-1.73, 8.55, 33.75], [-6.22, 5.94, 33.75], [-3.52, 5.95, 33.75], [-5.34, 7.26, 31.49], [-2.62, 7.22, 31.56], [-3.55, 9.86, 31.55], [-1.77, 8.58, 29.38], [-6.24, 5.94, 29.39], [-3.48, 5.86, 29.29], [-5.35, 6.98, 27.08], [-2.62, 7.3, 27.27], [-3.63, 9.7, 27.03], [1.83, 5.91, 47.19], [-2.59, 3.4, 46.99], [0.04, 3.29, 47.25], [-1.73, 4.65, 44.93], [0.99, 4.66, 44.94], [0.07, 7.24, 44.96], [1.86, 5.95, 42.7], [-2.62, 3.34, 42.71], [0.07, 3.35, 42.7], [-1.73, 4.65, 40.47], [0.98, 4.64, 40.47], [0.07, 7.25, 40.47], [1.86, 5.95, 38.23], [-2.62, 3.34, 38.23], [0.07, 3.35, 38.23], [-1.73, 4.65, 35.99], [0.98, 4.64, 35.99], [0.07, 7.25, 35.99], [1.86, 5.95, 33.75], [-2.62, 3.34, 33.75], [0.07, 3.35, 33.75], [-1.7, 4.65, 31.52], [0.98, 4.65, 31.5], [0.1, 7.25, 31.51], [1.83, 5.85, 29.22], [-2.59, 3.39, 29.3], [0.0, 3.3, 29.15], [-1.74, 4.77, 26.66], [0.9, 4.24, 26.79], [0.03, 7.32, 27.27]], "largest_force_eV_per_A": 0.045}, "run_times": ["structure search with the learned potential PET-MAD and D3 (159 atoms): 311 s on 16 vCPUs (Intel Xeon).", "r²SCAN+rVV10 potentials and edges of a bulk crystal in our DFT code, 2 runs (3 to 6 atoms): 4 to 7 s each on 16 vCPUs (AMD EPYC, Intel Xeon).", "HSE06 band edges of a bulk crystal in our DFT code, 2 runs (3 to 6 atoms): 6 to 7 s each on 16 vCPUs (AMD EPYC).", "r²SCAN+rVV10 relaxation of a slab in our DFT code, 3 runs (60 to 159 atoms): 83 to 677 s each on 16 vCPUs (AMD EPYC, Intel Xeon).", "r²SCAN+rVV10 single point of a slab in our DFT code, 3 runs (60 to 159 atoms): 62 to 254 s each on 16 vCPUs (AMD EPYC, Intel Xeon)."]}